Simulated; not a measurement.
{"material": "I-42m Cu₂WS₄(001) on Pna2₁ MgGeN₂(010)", "family": "junctions of semiconductors and insulators", "design": {"substrate": "MgGeN2", "film": "Cu2WS4", "fit": 1}, "method": "One abrupt interface between two stoichiometric slabs in vacuum, at 0 K, with the film strained to the substrate. Indices are on the axes of each space group's standard setting. Each crystal was relaxed beforehand in r²SCAN+rVV10 in VASP. The learned potential PET-MAD ranked its faces and endings, and with D3 chose the arrangement, and but for magnetic metals and some other magnets set the film's thinning and inner displacements and each slab's far face, which DFT holds as they are. r²SCAN+rVV10 in our DFT code (PAW, 480 eV, dipole correction) relaxed up to 6 Å on each side of the interface, and the same atoms of each slab alone, for up to three pairs of endings. The values are those of the pair with the highest work of separation less the cost of its two cuts, which is the potential's less what the bare slabs gain in DFT. Band edges are those of the unstrained bulk crystals in HSE06, plus any spin–orbit shift from r²SCAN in VASP, lined up by the atoms' potentials in each slab's middle, and followed to the interface along any field there.", "check_against_measurements": {"summary": "The valence offsets were compared with published measurements on 103 pairs, whatever face was measured, and the conduction offsets on 40, many of them derived from measured gaps. They were 0.91 and 0.93 eV off (root mean square). Half of the valence offsets were within 0.38 eV, but 19 missed by over 1 eV, and the worst by 3.9 eV. Sorted afterwards, those with a face that is said to be made neutral by a partly filled plane, or with a warning of a field, did no better than predicting no change, and those with a gap of over 6 eV were about 1.2 eV off. The work and the dipole are unchecked. About a fifth of the library was added after this comparison: most of its magnets, ordered alloys and semimetals, every crystal of over 24 atoms, and those with Pr, Nd or a noble gas.", "properties": {"valence offset": {"bar": "missed, with a mean error in a change of 0.92 eV, against a bar of 0.35 and 1.76 for predicting no change", "least_change_taken_as_resolved": "0.95 eV"}, "conduction offset": {"bar": "missed, with a mean error in a change of 0.70 eV, against a bar of 0.35 and 1.42 for predicting no change", "least_change_taken_as_resolved": "0.95 eV"}}}, "known_limit": "Our DFT code often warns that a k-mesh, which is shifted off Γ, lacks the crystal's symmetry. For 107 bulk crystals with that warning, the HSE06 gaps were within 0.1 eV of VASP's. Its effect on the slabs is untested.", "warnings": ["Nothing tests how far the two crystals would react in time, or whether this interface could be grown. Other faces, endings or oxygen contents can give very different values."], "substrate": {"formula": "MgGeN2", "space_group": "Pna2_1", "lattice_lengths_A": [5.491, 6.593, 5.162], "face": "(010)", "cells_in_the_ending": 1, "outer_planes_before_relaxing": "MgGeN₂, MgGeN₂ at 1.8 Å", "on_the_relaxed_bare_face": "each element's outermost atom lies at a depth of 0.0 Å for N, 0.2 Å for Mg and 0.4 Å for Ge", "hse06_gap_eV": 4.17, "r2scan_rvv10_gap_without_spin_orbit_coupling_eV": 3.33, "spin_orbit_coupling_included": true, "bare_ionisation_energy_eV": 6.53, "bare_electron_affinity_eV": 2.37}, "film": {"formula": "Cu2WS4", "space_group": "I-42m", "lattice_lengths_A": [5.397, 5.397, 10.104], "face": "(001)", "cells_in_the_ending": 1, "outer_planes_before_relaxing": "S₂, Cu₂W at 1.3 Å, S₂ at 2.6 Å", "on_the_relaxed_bare_face": "each element's outermost atom lies at a depth of 0.0 Å for S, 1.3 Å for W and 1.3 Å for Cu", "note": "The lattice lengths are the unstrained crystal's, and the bare levels the strained film's.", "hse06_gap_eV": 2.3, "r2scan_rvv10_gap_without_spin_orbit_coupling_eV": 1.61, "spin_orbit_coupling_included": true, "bare_ionisation_energy_eV": 6.34, "bare_electron_affinity_eV": 4.04}, "fit": "1 cell of Cu₂WS₄(001) on 1 of MgGeN₂(010), with [100] along [001], in 28.3 Å² and 76 atoms; the film is strained by +1.7% and −4.4% in the plane and +2.2% along its normal", "values": {"valence_offset_eV": -0.29, "conduction_offset_eV": -2.15, "work_of_separation_J_per_m2": 0.47, "shortest_distance_across_A": 2.64, "interface_dipole_eV": -0.49, "alignment": "staggered (type II), with the lower conduction edge in Cu₂WS₄ and the higher valence edge in MgGeN₂"}, "standard_errors": {}, "definitions": {"valence_offset_eV": "The film's valence edge less the substrate's.", "conduction_offset_eV": "The film's conduction edge less the substrate's.", "work_of_separation_J_per_m2": "The energy to part the interface into two relaxed slabs, with the film still strained.", "shortest_distance_across_A": "The shortest distance between an atom of the substrate and one of the film.", "interface_dipole_eV": "How far joining raises the film's levels against the substrate's, from where a common vacuum level puts them."}, "search": ["the learned potential PET-MAD, with D3's dispersion, relaxed 32 placings of 2 pairs of endings, and has a work of separation of 0.60 J/m² for this one", "MgGeN₂ ends, before relaxing and in one cell of its face, in MgGeN₂, MgGeN₂ at 1.8 Å", "Cu₂WS₄ ends, before relaxing and in one cell of its face, in S₂, Cu₂W at 1.3 Å, S₂ at 2.6 Å"], "other_endings": ["in the same DFT with MgGeN₂ ending in another arrangement of the same planes, which ranks 0.10 J/m² behind: valence offset −0.35 eV, conduction offset −2.22 eV, dipole −0.52 eV and work of separation 0.47 J/m², with a bare ionisation energy of 6.50 eV for MgGeN₂ and S–Mg nearest across (its joined cell's furthest atom, of Ge, moved 0.36 Å)"], "bonding": "shortest distance across 2.64 Å (S–Mg, the film's atom first); contacts within 1.17 times their covalent radii and 0.7 Å of both atoms' shortest: S–Mg 3.5 per nm² at 2.64 Å", "structure": {"cell_A": [[5.162, 0.0, 0.0], [0.0, 5.491, 0.0], [0.0, 0.0, 53.76]], "symbols": "N Ge Mg N N Mg Ge N N Ge Mg N N Mg Ge N N Ge Mg N N Mg Ge N N Ge Mg N N Mg Ge N N Ge Mg N N Mg Ge N N Ge Mg N N Mg Ge N S S Cu Cu W S S S S Cu Cu W S S S S Cu Cu W S S S S Cu Cu W S S", "substrate_atoms": 48, "positions_from_the_learned_potential_A": [[3.08, 2.25, 7.42], [2.46, 0.68, 7.85], [5.08, 2.25, 7.57], [0.71, 0.36, 7.69], [3.29, 5.14, 9.1], [2.57, 3.25, 9.14], [5.14, 5.09, 9.2], [0.48, 3.3, 9.31], [0.49, 0.56, 10.73], [5.11, 2.35, 10.84], [2.59, 0.47, 10.9], [3.26, 2.43, 10.96], [0.68, 3.08, 12.38], [5.16, 5.02, 12.48], [2.54, 3.15, 12.5], [3.07, 4.94, 12.61], [3.07, 2.2, 14.02], [2.54, 0.4, 14.14], [5.16, 2.28, 14.15], [0.68, 0.33, 14.26], [3.26, 5.16, 15.67], [2.58, 3.21, 15.78], [5.12, 5.09, 15.8], [0.49, 3.3, 15.91], [0.49, 0.55, 17.32], [5.12, 2.34, 17.43], [2.58, 0.47, 17.45], [3.26, 2.42, 17.55], [0.68, 3.08, 18.97], [5.16, 5.02, 19.07], [2.54, 3.15, 19.09], [3.07, 4.94, 19.21], [3.07, 2.2, 20.61], [2.54, 0.4, 20.73], [5.16, 2.28, 20.75], [0.69, 0.33, 20.85], [3.27, 5.17, 22.26], [2.59, 3.22, 22.34], [5.12, 5.1, 22.4], [0.49, 3.31, 22.49], [0.48, 0.56, 23.91], [5.14, 2.35, 24.03], [2.57, 0.5, 24.08], [3.29, 2.39, 24.12], [0.71, 3.11, 25.52], [5.11, 5.03, 25.72], [2.47, 3.43, 25.38], [3.1, 5.0, 25.76], [3.15, 5.24, 46.34], [0.66, 2.62, 46.34], [1.91, 1.18, 45.02], [4.49, 3.93, 45.03], [1.91, 3.93, 45.04], [3.15, 2.62, 43.72], [0.66, 5.24, 43.72], [0.56, 2.5, 41.13], [3.24, 5.36, 41.13], [4.49, 3.93, 39.82], [1.9, 1.19, 39.82], [4.49, 1.18, 39.82], [0.57, 5.36, 38.51], [3.24, 2.49, 38.51], [3.14, 5.24, 35.96], [0.66, 2.62, 35.96], [1.91, 1.18, 34.65], [4.48, 3.93, 34.66], [1.9, 3.93, 34.65], [3.15, 2.62, 33.35], [0.66, 5.24, 33.34], [0.56, 2.49, 30.78], [3.25, 5.37, 30.77], [4.48, 3.92, 29.47], [1.92, 1.21, 29.48], [4.5, 1.18, 29.46], [0.64, 5.33, 28.2], [3.25, 2.49, 28.15]], "relaxed_positions_A": [[3.08, 2.25, 7.42], [2.46, 0.68, 7.85], [5.08, 2.25, 7.57], [0.71, 0.36, 7.69], [3.29, 5.14, 9.1], [2.57, 3.25, 9.14], [5.14, 5.09, 9.2], [0.48, 3.3, 9.31], [0.49, 0.56, 10.73], [5.11, 2.35, 10.84], [2.59, 0.47, 10.9], [3.26, 2.43, 10.96], [0.68, 3.08, 12.38], [5.16, 5.02, 12.48], [2.54, 3.15, 12.5], [3.07, 4.94, 12.61], [3.07, 2.2, 14.02], [2.54, 0.4, 14.14], [5.16, 2.28, 14.15], [0.68, 0.33, 14.26], [3.26, 5.16, 15.67], [2.58, 3.21, 15.78], [5.12, 5.09, 15.8], [0.49, 3.3, 15.91], [0.49, 0.55, 17.32], [5.12, 2.34, 17.43], [2.58, 0.47, 17.45], [3.26, 2.42, 17.55], [0.68, 3.08, 18.97], [5.16, 5.02, 19.07], [2.54, 3.15, 19.09], [3.07, 4.94, 19.21], [3.07, 2.2, 20.61], [2.54, 0.4, 20.73], [5.16, 2.28, 20.75], [0.68, 0.33, 20.86], [3.26, 5.17, 22.27], [2.58, 3.22, 22.34], [5.12, 5.09, 22.4], [0.48, 3.3, 22.5], [0.48, 0.56, 23.92], [5.13, 2.35, 24.03], [2.57, 0.5, 24.09], [3.28, 2.4, 24.13], [0.7, 3.12, 25.54], [5.09, 5.03, 25.69], [2.46, 3.43, 25.39], [3.08, 5.0, 25.81], [3.19, 5.23, 46.31], [0.69, 2.61, 46.3], [1.95, 1.17, 44.98], [4.52, 3.91, 44.99], [1.94, 3.92, 45.0], [3.18, 2.61, 43.68], [0.69, 5.23, 43.69], [0.6, 2.48, 41.09], [3.28, 5.35, 41.09], [4.52, 3.91, 39.78], [1.94, 1.17, 39.78], [4.52, 1.17, 39.78], [0.61, 5.35, 38.47], [3.28, 2.48, 38.47], [3.18, 5.23, 35.93], [0.7, 2.6, 35.92], [1.94, 1.17, 34.61], [4.52, 3.92, 34.62], [1.94, 3.92, 34.62], [3.19, 2.61, 33.31], [0.69, 5.22, 33.31], [0.6, 2.47, 30.79], [3.28, 5.34, 30.79], [4.52, 3.9, 29.48], [1.95, 1.19, 29.49], [4.53, 1.15, 29.48], [0.67, 5.32, 28.21], [3.29, 2.47, 28.17]], "largest_force_eV_per_A": 0.023}, "run_times": ["structure search with the learned potential PET-MAD and D3 (76 atoms): 218 s on 16 vCPUs (AMD EPYC).", "r²SCAN+rVV10 potentials and edges of a bulk crystal in our DFT code, 2 runs (7 to 16 atoms): 9 s each on 16 vCPUs (AMD EPYC).", "HSE06 band edges of a bulk crystal in our DFT code, 2 runs (7 to 16 atoms): 12 to 14 s each on 16 vCPUs (AMD EPYC).", "r²SCAN+rVV10 relaxation of a slab in our DFT code, 5 runs (28 to 76 atoms): 15 to 215 s each on 16 vCPUs (AMD EPYC, Intel Xeon).", "r²SCAN+rVV10 single point of a slab in our DFT code, 5 runs (28 to 76 atoms): 14 to 83 s each on 16 vCPUs (AMD EPYC)."]}